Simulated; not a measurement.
{"property": "local vibrational modes of a defect", "host": "rock-salt MgO", "formula": "MgO", "defect": "Ga on a site of Mg paired with an interstitial H", "symbol": "Ga_Mg–H_i", "charge": "-2", "space_group_of_the_host": "Fm-3m", "series": ["Local modes of an interstitial H paired with another defect, in rock-salt MgO", "Local modes of Ga_Mg–H_i in rock-salt MgO, by charge", "Local modes of Ga_Mg–H_i(-2) across hosts"], "method": "Every value is calculated by DFT, and not measured, in the plane-wave PAW program VASP 6.6.1, and is in the meta-GGA r²SCAN unless it's under another method's name. The cell has 160 sites, on the lattice of r²SCAN in our DFT code, with one mean-value k-point, a cutoff of 500 eV and the PAW files Ga_d_GW, H_GW, Mg and O_GW_new. Its charge has a uniform background, and its forces no correction for that. Each run began with a rough one in PBEsol, from neutral atoms, whose mismatch in charge can set off a BRMIX warning there. The form and spin that it starts from were the lowest at this charge in HSE06, in a search of many sites, shapes and spins in our DFT code, on an earlier build, in which this charge is stable for some Fermi levels. That leaves out states whose carrier spreads into the host's bands. Such a search misses a lower form in about 4% of cases. r²SCAN relaxed that start, and moved the light atom (H#1) by ±0.02 Å along three axes. The other force constants began as the perfect supercell's in r²SCAN, with guessed springs for new bonds. Those that a local mode needs were then calculated, by further moves along it, until at least 95% of it lay along calculated moves. That analysis is by our own code. To compare methods, r²SCAN, the screened hybrid HSE06 and the GGAs PBEsol and RPBE were each set to relax the defect in a cell of 78 sites with one k-point, and to move it there along the highest of those modes, up to three (only the highest of a degenerate set), allowing for a small change in their shape. All keep that one lattice. Each method's own would change its values. There is no dispersion term, spin–orbit coupling, temperature or zero-point expansion of the lattice.", "lab_check": "For modes of H, r²SCAN passed a check against 43 measured lines, mostly stretches, in Si, Ge, III–V and II–VI compounds and oxides. Taking the anharmonic fundamental where one is given, it was 3.3% off on average and 12% at worst, and its changes between defects in one host were 15% off, with the right sign in all 61 that were over 3%. Ten of those stretches have only a harmonic value, which was 5% too high on average. With the same anharmonic shifts, HSE06 was about 4% off (mostly too high), PBEsol 6% (mostly too low) and RPBE 3%. Over both H and heavier atoms, 45 isotope shifts were 4.6% off. Most of the measured lines were read in abstracts, reviews and tables, and no mode in a gap of the host's bands was among them.", "known_error": "Most defects' modes in such crystals differ by under 3% between this cell and a smaller one. But among those for which the smaller was given up, as here, they differed by up to 15%, and no cell larger than this one was tried. Harder PAW files at 950 eV changed 115 defects' modes by 0.5% on average and 7% at most. Moving every atom changed three defects' by at most 0.2%. A mode near a band's edge can count as local in one cell and not in another, and one can be missed if it's weakly localised, above all in a gap, or if it lies mostly on a displaced neighbour. Under 1,000 cm⁻¹ HSE06's values, which come from its forces, are now and then rough. ", "definitions": "A local mode here lies outside the perfect crystal's phonon bands (over 1% above their top, or in a gap and 2.5% clear of them), and has at least 30% of its kinetic energy on the light atoms and their neighbours. The defect's other atoms may have modes of their own, which are given apart, and only where they were calculated and lie over 2% above the bands. The point group is that of the atoms within about 3 Å of the defect, to 0.05 Å. Modes that it makes degenerate are given as one, at their mean, since the cell's shape and its k-points can split them, and can lower the point group too. Wavenumbers are harmonic unless they're called anharmonic, and are for each element's commonest isotope. Whether a mode shows in infrared absorption or Raman scattering isn't calculated. A light atom's force constants and own wavenumbers are with every other atom held, along its three principal axes, and aren't lines of a spectrum. Its quartiles are those of the wavenumbers among which its kinetic energy along that axis is shared once all atoms move. Inside the host's bands these are rough, since they rest mostly on the perfect crystal's force constants, and are no sharp lines. A small v is a vacancy.", "notes": ["In its shape's description a list of an atom's neighbours stops at twelve, so more can lie within its range of lengths.", "A smaller cell, of 78 sites, was tried first and given up. A light atom's bond came out 0.6% off the search's."], "structure_in_r²SCAN": {"shape": "One Ga lies on a 6-fold site of Mg, with 1 H at 1.69 Å, 6 O at 2.32 to 2.46 Å and 5 Mg at 2.83 to 2.98 Å. One H lies between the sites, with 1 Ga at 1.69 Å, 3 Mg at 1.78 Å and 4 O at 2.06 to 2.14 Å. Those two atoms are 1.69 Å apart.", "point_group": "C3v", "atoms_Å": {"H#1": "0.000 0.000 0.000", "Ga#2": "-0.972 -0.977 -0.978", "Mg#3": "-1.032 1.028 1.024", "Mg#4": "1.026 -1.033 1.025", "Mg#5": "1.030 1.028 -1.029", "O#6": "1.196 1.193 1.187"}, "largest_force_left_eV/Å": 0.004}, "electrons_in_r²SCAN": {"net_spin_μB": 0, "least_gap_within_one_spin_at_the_k_point_eV": 1.97, "energies_of_other_net_spins_above_it_unrelaxed_with_78_sites_and_one_k_point_eV": {"2 μB": 2.52}}, "top_of_the_host's_phonon_bands_in_r²SCAN": "703 cm⁻¹, from the force constants of a perfect cell of 160 sites. Those lack the long-range field of the longest longitudinal optical waves, which may lie higher, or in a gap. Without that field a gap among the optical bands can also close, and a mode in it then isn't listed.", "local_modes": [{"r²SCAN_wavenumber_cm⁻¹": 1762, "degeneracy": 1, "lies": "151% above the host's phonon bands", "shares_of_its_kinetic_energy": {"H#1": 0.98}, "moves_for_a_longest_of_1": {"H#1": "-0.57 -0.59 -0.58"}, "changes_of_bonds_with_those_moves": {"H#1–Ga#2": -1.01, "H#1–Mg#3": 0.35, "H#1–Mg#4": 0.32, "H#1–Mg#5": 0.34, "H#1–O#6": 1.03}, "direction_of_H#1's_move": "1° from a ⟨111⟩ direction", "isotopes_in_r²SCAN": [{"change": "D in place of H at H#1", "wavenumber_cm⁻¹": 1262, "shift_cm⁻¹": -499.8, "ratio_of_H's_to_D's": 1.396}], "by_method_with_78_sites_and_one_k_point_cm⁻¹": {"r²SCAN": 1760, "HSE06": 1734, "PBEsol": 1659, "RPBE": 1667}, "methods'_range_as_%_of_their_mean": 5.9}, {"r²SCAN_wavenumber_cm⁻¹": 1639, "degeneracy": 2, "split_in_this_cell_into_cm⁻¹": [1642, 1636], "lies": "133% above the host's phonon bands", "shares_of_its_kinetic_energy": {"H#1": 0.97}, "isotopes_in_r²SCAN": [{"change": "D in place of H at H#1", "wavenumber_cm⁻¹": 1179, "shift_cm⁻¹": -460.5, "ratio_of_H's_to_D's": 1.391}], "by_method_with_78_sites_and_one_k_point_cm⁻¹": {"r²SCAN": 1639, "HSE06": 1619, "PBEsol": 1597, "RPBE": 1633}, "methods'_range_as_%_of_their_mean": 2.6}], "light_atoms_in_r²SCAN": [{"atom": "H#1", "neighbours_Å": {"Ga#2": 1.69, "Mg#3": 1.78, "Mg#4": 1.781, "Mg#5": 1.782, "O#6": 2.064}, "principal_axes": [{"axis": "-0.57 -0.59 -0.58", "force_constant_eV/Å²": 11.2, "own_wavenumber_cm⁻¹": 1742, "quartiles_cm⁻¹": [1760, 1760, 1760]}, {"axis": "-0.67 0.73 -0.09", "force_constant_eV/Å²": 9.69, "own_wavenumber_cm⁻¹": 1617, "quartiles_cm⁻¹": [1640, 1640, 1640]}, {"axis": "-0.48 -0.34 0.81", "force_constant_eV/Å²": 9.62, "own_wavenumber_cm⁻¹": 1611, "quartiles_cm⁻¹": [1640, 1640, 1640]}], "harmonic_zero_point_energy_saved_by_D_meV": 89}], "bonds_by_method_with_78_sites_and_one_k_point_Å": {"H#1–Ga#2": {"r²SCAN": 1.693, "HSE06": 1.7, "PBEsol": 1.71, "RPBE": 1.721}}, "host_crystal": {"primitive_cell_Å": ["2.1019 -2.1019 0.0000", "-2.1019 0.0000 -2.1019", "2.1019 2.1019 0.0000"], "supercell_matrices": {"160 sites": [[1, 4, 5], [-1, -2, 3], [3, -2, -1]], "78 sites": [[-1, 3, 1], [1, 3, 4], [4, 3, 2]]}}, "run_times": ["r²SCAN relaxation, force constants and local modes, in VASP, in the small cell (79 atoms): 1,459 s on 16 vCPUs (Intel Xeon).", "r²SCAN relaxation, force constants and local modes, in VASP, in the main cell (161 atoms): 3,183 s on 16 vCPUs (AMD EPYC).", "r²SCAN relaxation and displacements, in VASP, in the small cell (79 atoms): 1,018 s on 16 vCPUs (Intel Xeon).", "HSE06 relaxation and displacements, in VASP, in the small cell (79 atoms): 854 s on 32 vCPUs (Intel Xeon).", "PBEsol relaxation and displacements, in VASP, in the small cell (79 atoms): 276 s on 16 vCPUs (Intel Xeon).", "RPBE relaxation and displacements, in VASP, in the small cell (79 atoms): 232 s on 16 vCPUs (AMD EPYC).", "r²SCAN single point at another spin, in VASP, in the small cell (79 atoms): 124 s on 16 vCPUs (Intel Xeon)."]}